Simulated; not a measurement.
{"subject": "Diffusion of H along the Σ3 (111)[1-10] symmetric tilt boundary of Ir (fcc)", "series": ["Solutes and the host's own atoms diffusing along the Σ3 (111)[1-10] symmetric tilt boundary of Ir (fcc), in which the moving element changes", "Diffusion of H along grain boundaries of Ir (fcc), in which the boundary changes", "Diffusion of H along the Σ3 (111)[1-10] symmetric tilt boundary of metals, in which the host changes"], "method": "Plane-wave PAW r²SCAN, at a cutoff of 570 eV, with no spin–orbit coupling, zero-point energy, tunnelling or entropy. The periodic cell has 144 sites and one defect, 9.4 Å from its images. Its size is fixed, as are the atoms at its second boundary, 13.3 Å away. The perfect crystal's cell has 108 sites, and meshes that are about as dense. A learned potential proposed the defect's forms and the hops between them, some of several atoms at once, within about 4.5 Å of the boundary. An optimiser of ours then relaxed on r²SCAN's forces the forms that might be lowest, and the forms and saddles of the lowest routes, aiming at 0.03 eV/Å, on 6 k-points and with a Gaussian smearing of 0.25 eV. Those runs had no spin. Hops in which atoms pass from site to site in a ring round the cell were left out. Each relaxed hop was traced from end to end, in steps that move no atom by more than about 0.7 Å, so a short one may have no points but its ends and its top. No frequencies were calculated. Each energy is a single point on 30 k-points, with a search for lower electronic states, extrapolated from a smearing of 0.15 eV. There the program solves a few k-points and interpolates to the rest, and the search's trials take a coarser mesh. The other methods are such single points on r²SCAN's deciding structures, on 30 k-points, scaled to their own volume of Ir: PBEsol (480 eV, lengths × 0.9959) and RPBE (480 eV, lengths × 1.011). Lengths, charges and moments are r²SCAN's. A route is a chain of hops that carries H on without end, at least partly along the named direction, and its migration barrier is its highest point over that defect's lowest form. Each activation energy counts from the lowest state in its own cell, so where the boundary binds the mover it can have a higher one than the crystal and still carry more. An activation energy adds the cost of forming that defect from the lowest state of H in the same cell, with the host's atoms taken from or given to the perfect crystal. H was made to travel only as an interstitial.", "known_errors": "In random cases without a gap, a second search, twice as hard and on another potential, changed the easiest direction's value by 0.03 eV on average (2% of the mean value), and by over 0.1 eV in 4 of 32, and the other direction's by 0.02 eV on average (1% of the mean value), and by over 0.1 eV in 3 of 32. In tests, mostly of metals' grain boundaries, a new search in a cell of about twice the area changed the easiest direction's value by 0.15 eV on average (8% of the mean value), and by over 0.1 eV in 7 of 12, and the other direction's by 0.13 eV on average (6% of the mean value), and by over 0.1 eV in 3 of 11. One ordered boundary or interface at 0 K isn't a real one, which is more disordered and has many routes.", "lab_check": "This sort missed its lab check, of activation energies in metals. Differences between guests in one metal were off by 0.41 eV, or 148% of their measured size. Differences between metals' self-diffusion were off by 0.50 eV, or 54% of their measured size. Most guests' measurements are of the triple product, which includes segregation, and were compared with the route's top over the guest in the perfect crystal. The median of three of our higher-energy boundaries stood for a polycrystal. Each was taken in its easiest direction, though a real polycrystal needs the harder ones too.", "clean_boundary": {"method": "r²SCAN", "crystal": "fcc", "sigma": 3, "disorientation_deg": 60.0, "excess_volume_A": 0.0, "work_of_separation_J_m2": 4.87, "roomiest_hole_radius_A": 1.93, "roomiest_hole_radius_in_the_bulk_A": 1.92, "repeat_in_coincidence_cells": 1, "found_by": "A search of 3,887 trials on interatomic potentials, ranked by the learned PET-MAD, varied the grains' slide, the boundary's number of atoms and its repeat, at the crystal's composition. r²SCAN relaxed the lowest candidates, and this is the lowest of those that ended soundly, or the simplest that ties with it."}, "in_the_perfect_crystal": [{"defect": "H on a site", "searched": {"PET-MAD": {"starts": 5, "forms": 1}, "r²SCAN": {"forms": 1}}, "forms": [{"form": "A", "H": {"neighbours_A": {"Ir": [1.84, 1.84, 1.84]}, "next_atom_beyond_those_A": 2.98, "Voronoi_volume_A3": 12.5, "from_the_nearest_Ir_site_A": 1.27, "Bader_charge_e": -0.08}, "over_the_lowest_form_eV": {"r²SCAN": 0.0}}], "lowest_form_over_the_lowest_state_of_H_here_eV": {"r²SCAN": 0.68, "PBEsol": 0.99, "RPBE": 0.7}}, {"defect": "H as an interstitial", "searched": {"PET-MAD": {"starts": 23, "forms": 2, "paths": 8}, "r²SCAN": {"forms": 2, "paths": 1}}, "forms": [{"form": "A", "H": {"neighbours_A": {"Ir": [1.95, 1.96, 1.96, 1.98, 1.98, 1.98]}, "next_atom_beyond_those_A": 3.32, "Voronoi_volume_A3": 7.6, "Bader_charge_e": -0.02}, "over_the_lowest_form_eV": {"r²SCAN": 0.0}}, {"form": "B", "H": {"neighbours_A": {"Ir": [1.77, 1.77, 1.77, 1.77]}, "next_atom_beyond_those_A": 3.19, "Voronoi_volume_A3": 8.7, "Bader_charge_e": -0.19}, "over_the_lowest_form_eV": {"r²SCAN": 0.16}}], "lowest_form_over_the_lowest_state_of_H_here_eV": {"r²SCAN": 0.0, "PBEsol": 0.0, "RPBE": 0.0}, "main_hops": [{"hop": 1, "between_forms": ["A", "B"], "atoms_that_move_A": [["H", 1.65]], "H_at_the_top": {"neighbours_A": {"Ir": [1.69, 1.7, 1.7]}, "next_atom_beyond_those_A": 2.22, "Voronoi_volume_A3": 8.5, "Bader_charge_e": -0.14}, "top_over_its_two_ends_eV": {"r²SCAN": [0.3, 0.14]}, "top_over_the_lowest_form_eV": {"r²SCAN": 0.3}}], "lowest_route_in_any_direction": {"hops_in_a_repeat": 2, "repeat_A": 2.72, "highest_hop": 1, "migration_barrier_eV": {"r²SCAN": 0.3, "PBEsol": 0.43, "RPBE": 0.31}}}], "at_the_boundary": [{"defect": "H on a site", "searched": {"PET-MAD": {"starts": 15, "forms": 3}, "r²SCAN": {"forms": 3}}, "forms": [{"form": "A", "H": {"height_A": 0.0, "neighbours_A": {"Ir": [1.74, 1.74]}, "next_atom_beyond_those_A": 2.63, "Voronoi_volume_A3": 12.5, "from_the_nearest_Ir_site_A": 1.23, "Bader_charge_e": -0.03}, "over_the_lowest_form_eV": {"r²SCAN": 0.0}}, {"form": "B", "H": {"height_A": 2.65, "neighbours_A": {"Ir": [1.83, 1.83, 1.84]}, "next_atom_beyond_those_A": 2.96, "Voronoi_volume_A3": 12.4, "from_the_nearest_Ir_site_A": 1.26, "Bader_charge_e": -0.07}, "over_the_lowest_form_eV": {"r²SCAN": 0.07}}], "lowest_form_over_the_lowest_state_of_H_here_eV": {"r²SCAN": 0.45, "PBEsol": 0.74, "RPBE": 0.48}}, {"defect": "H as an interstitial", "searched": {"PET-MAD": {"starts": 44, "forms": 6, "paths": 42}, "r²SCAN": {"forms": 3, "paths": 1, "further_tops_looked_at": 3}}, "forms": [{"form": "A", "H": {"height_A": 1.07, "neighbours_A": {"Ir": [1.95, 1.95, 1.95, 1.99, 1.99, 2.0]}, "next_atom_beyond_those_A": 3.33, "Voronoi_volume_A3": 7.7, "Bader_charge_e": -0.05}, "over_the_lowest_form_eV": {"r²SCAN": 0.0}}, {"form": "B", "H": {"height_A": 3.33, "neighbours_A": {"Ir": [1.95, 1.95, 1.96, 1.97, 1.97, 1.98]}, "next_atom_beyond_those_A": 3.32, "Voronoi_volume_A3": 7.6, "Bader_charge_e": -0.02}, "over_the_lowest_form_eV": {"r²SCAN": 0.03}}, {"form": "C", "H": {"height_A": 0.59, "neighbours_A": {"Ir": [1.76, 1.78, 1.78, 1.78]}, "next_atom_beyond_those_A": 2.83, "Voronoi_volume_A3": 8.6, "Bader_charge_e": -0.15}, "over_the_lowest_form_eV": {"r²SCAN": 0.19}}], "lowest_form_over_the_lowest_state_of_H_here_eV": {"r²SCAN": 0.0, "PBEsol": 0.0, "RPBE": 0.0}, "main_hops": [{"hop": 1, "between_forms": ["A", "C"], "atoms_that_move_A": [["H", 1.65]], "H_at_the_top": {"height_A": 0.74, "neighbours_A": {"Ir": [1.7, 1.7, 1.71]}, "next_atom_beyond_those_A": 2.24, "Voronoi_volume_A3": 8.5, "Bader_charge_e": -0.12}, "top_over_its_two_ends_eV": {"r²SCAN": [0.29, 0.1]}, "top_over_the_lowest_form_eV": {"r²SCAN": 0.29}}], "lowest_route_along_[1-10]": {"hops_in_a_repeat": 2, "repeat_A": {"[1-10]": 1.36, "[11-2]": 2.35}, "highest_hop": 1, "migration_barrier_eV": {"r²SCAN": 0.29, "PBEsol": 0.4, "RPBE": 0.29}}, "lowest_route_along_[11-2]": {"hops_in_a_repeat": 2, "repeat_A": {"[1-10]": 1.36, "[11-2]": 2.35}, "highest_hop": 1, "migration_barrier_eV": {"r²SCAN": 0.29, "PBEsol": 0.4, "RPBE": 0.29}}}], "result": {"in the perfect crystal": {"carried_in_r²SCAN_by": "H as an interstitial", "activation_energy_eV": {"r²SCAN": 0.3, "PBEsol": 0.43, "RPBE": 0.31}}, "along [1-10]": {"carried_in_r²SCAN_by": "H as an interstitial", "activation_energy_eV": {"r²SCAN": 0.29, "PBEsol": 0.4, "RPBE": 0.29}}, "along [11-2]": {"carried_in_r²SCAN_by": "H as an interstitial", "activation_energy_eV": {"r²SCAN": 0.29, "PBEsol": 0.4, "RPBE": 0.29}}, "segregation_energy_eV_negative_if_bound": {"r²SCAN": -0.01, "PBEsol": 0.0, "RPBE": 0.0}, "easiest_top_over_the_lowest_state_in_the_perfect_crystal_eV": {"r²SCAN": 0.28, "PBEsol": 0.4, "RPBE": 0.29}, "easiest_direction_less_the_perfect_crystal_eV": {"r²SCAN": -0.01, "PBEsol": -0.03, "RPBE": -0.02}, "agreement": "In r²SCAN, PBEsol and RPBE the difference is within 0.05 eV of zero.", "with_the_segregation_energy_counted": {"about": "That difference plus the segregation energy is the change in the activation energy of the flux of H, while it's dilute and in equilibrium with the perfect crystal. A strongly bound one soon fills its sites, and then gains less.", "easiest_direction_less_the_perfect_crystal_eV": {"r²SCAN": -0.02, "PBEsol": -0.03, "RPBE": -0.03}, "agreement": "In r²SCAN, PBEsol and RPBE the difference is within 0.05 eV of zero."}, "log10_rates": {"about": "The common logarithm of (kT/h) exp(−E/kT), per second, with that activation energy as E. The prefactor is assumed, and entropies and correlation are left out, so it may be off by a few powers of ten.", "at_100_C": {"easiest direction": {"r²SCAN": 9.0, "PBEsol": 7.5, "RPBE": 9.0, "spread": 1.5}, "perfect crystal": {"r²SCAN": 8.8, "PBEsol": 7.1, "RPBE": 8.7, "spread": 1.7}}, "at_400_C": {"easiest direction": {"r²SCAN": 11.0, "PBEsol": 10.2, "RPBE": 11.0, "spread": 0.8}, "perfect crystal": {"r²SCAN": 10.9, "PBEsol": 9.9, "RPBE": 10.8, "spread": 1.0}}}}, "structures": {"of": "H as an interstitial, at the boundary, relaxed in r²SCAN", "cell_A": [[8.1564, -4.7091, 0.0], [8.1564, 4.7091, 0.0], [0.0, 0.0, 26.646]], "boundary_at_z_A": 13.32, "symbols": "Ir Ir Ir Ir Ir Ir Ir Ir Ir Ir Ir Ir Ir Ir Ir Ir Ir Ir Ir Ir Ir Ir Ir Ir Ir Ir Ir Ir Ir Ir Ir Ir Ir Ir Ir Ir Ir Ir Ir Ir Ir Ir Ir Ir Ir Ir Ir Ir Ir Ir Ir Ir Ir Ir Ir Ir Ir Ir Ir Ir Ir Ir Ir Ir Ir Ir Ir Ir Ir Ir Ir Ir Ir Ir Ir Ir Ir Ir Ir Ir Ir Ir Ir Ir Ir Ir Ir Ir Ir Ir Ir Ir Ir Ir Ir Ir Ir Ir Ir Ir Ir Ir Ir Ir Ir Ir Ir Ir Ir Ir Ir Ir Ir Ir Ir Ir Ir Ir Ir Ir Ir Ir Ir Ir Ir Ir Ir Ir Ir Ir Ir Ir Ir Ir Ir Ir Ir Ir Ir Ir Ir Ir Ir Ir H", "lowest_form_A": [[0.68, 1.18, 0.0], [3.4, 1.18, 0.0], [4.76, 3.53, 0.0], [4.76, -1.18, 0.0], [6.12, 1.18, 0.0], [7.48, 3.53, 0.0], [7.48, -1.18, 0.0], [8.84, 1.18, 0.0], [10.2, 3.53, 0.0], [10.2, -1.18, 0.0], [11.56, 1.18, 0.0], [14.27, 1.18, 0.0], [2.04, 0.39, 2.23], [2.04, 1.96, 4.43], [0.68, 1.18, 6.66], [2.04, 0.39, 8.88], [2.04, 1.96, 11.09], [0.68, 1.18, 13.32], [2.05, 1.96, 15.56], [2.04, 0.39, 17.77], [0.68, 1.18, 19.99], [2.04, 1.96, 22.21], [2.04, 0.39, 24.42], [4.76, 0.39, 2.23], [4.76, 1.96, 4.43], [3.4, 1.18, 6.66], [4.76, 0.39, 8.88], [4.76, 1.96, 11.09], [3.4, 1.18, 13.32], [4.76, 1.96, 15.55], [4.76, 0.39, 17.77], [3.4, 1.18, 19.99], [4.76, 1.96, 22.21], [4.76, 0.39, 24.42], [6.12, 2.75, 2.23], [6.12, 4.32, 4.43], [4.76, 3.53, 6.66], [6.12, 2.75, 8.88], [6.12, 4.32, 11.08], [4.76, 3.53, 13.32], [6.11, 4.32, 15.56], [6.12, 2.75, 17.77], [4.76, 3.53, 19.99], [6.12, 4.32, 22.21], [6.12, 2.75, 24.42], [6.12, -1.96, 2.23], [6.12, -0.39, 4.43], [4.76, -1.18, 6.66], [6.12, -1.96, 8.88], [6.12, -0.39, 11.09], [4.76, -1.18, 13.32], [6.12, -0.4, 15.55], [6.12, -1.96, 17.77], [4.76, -1.18, 19.99], [6.12, -0.39, 22.21], [6.12, -1.96, 24.42], [7.48, 0.39, 2.23], [7.48, 1.96, 4.43], [6.12, 1.18, 6.66], [7.48, 0.39, 8.88], [7.48, 1.96, 11.08], [6.11, 1.17, 13.32], [7.45, 1.94, 15.58], [7.48, 0.39, 17.77], [6.12, 1.18, 19.99], [7.48, 1.96, 22.21], [7.48, 0.39, 24.42], [8.84, 2.75, 2.23], [8.84, 4.32, 4.43], [7.48, 3.53, 6.66], [8.84, 2.75, 8.88], [8.84, 4.32, 11.08], [7.45, 3.55, 13.29], [8.84, 4.35, 15.58], [8.84, 2.75, 17.78], [7.48, 3.53, 19.99], [8.84, 4.32, 22.21], [8.84, 2.75, 24.42], [8.84, -1.96, 2.23], [8.84, -0.39, 4.43], [7.48, -1.18, 6.66], [8.84, -1.96, 8.88], [8.84, -0.4, 11.08], [7.48, -1.18, 13.32], [8.84, -0.4, 15.56], [8.84, -1.96, 17.77], [7.48, -1.18, 19.99], [8.84, -0.39, 22.21], [8.84, -1.96, 24.42], [10.2, 0.39, 2.23], [10.2, 1.96, 4.43], [8.84, 1.18, 6.66], [10.2, 0.39, 8.88], [10.2, 1.96, 11.08], [8.84, 1.14, 13.3], [10.23, 1.94, 15.58], [10.2, 0.39, 17.77], [8.84, 1.18, 19.99], [10.2, 1.96, 22.21], [10.2, 0.39, 24.42], [11.56, 2.75, 2.23], [11.56, 4.32, 4.43], [10.2, 3.53, 6.66], [11.56, 2.74, 8.88], [11.56, 4.32, 11.08], [10.23, 3.55, 13.29], [11.57, 4.32, 15.56], [11.56, 2.75, 17.77], [10.2, 3.53, 19.99], [11.56, 4.32, 22.21], [11.56, 2.75, 24.42], [11.56, -1.96, 2.23], [11.56, -0.39, 4.43], [10.2, -1.18, 6.66], [11.56, -1.96, 8.88], [11.56, -0.39, 11.09], [10.2, -1.18, 13.32], [11.56, -0.4, 15.55], [11.56, -1.96, 17.77], [10.2, -1.18, 19.99], [11.56, -0.39, 22.21], [11.56, -1.96, 24.42], [12.92, 0.39, 2.23], [12.92, 1.96, 4.43], [11.56, 1.18, 6.66], [12.92, 0.39, 8.88], [12.92, 1.96, 11.09], [11.57, 1.17, 13.32], [12.92, 1.96, 15.56], [12.92, 0.39, 17.77], [11.56, 1.18, 19.99], [12.92, 1.96, 22.21], [12.92, 0.39, 24.42], [15.64, 0.39, 2.23], [15.63, 1.96, 4.43], [14.28, 1.18, 6.66], [15.64, 0.39, 8.88], [15.63, 1.96, 11.09], [14.28, 1.18, 13.32], [15.63, 1.96, 15.55], [15.63, 0.39, 17.77], [14.28, 1.18, 19.99], [15.63, 1.96, 22.21], [15.63, 0.39, 24.42], [8.83, 2.74, 14.4]], "top_of_the_easiest_route_A": [[0.68, 1.18, 0.0], [3.4, 1.18, 0.0], [4.76, 3.53, 0.0], [4.76, -1.18, 0.0], [6.12, 1.18, 0.0], [7.48, 3.53, 0.0], [7.48, -1.18, 0.0], [8.84, 1.18, 0.0], [10.2, 3.53, 0.0], [10.2, -1.18, 0.0], [11.56, 1.18, 0.0], [14.27, 1.18, 0.0], [2.04, 0.39, 2.23], [2.04, 1.96, 4.43], [0.69, 1.18, 6.65], [2.05, 0.4, 8.87], [2.05, 1.96, 11.08], [0.7, 1.19, 13.32], [2.04, 1.96, 15.56], [2.04, 0.39, 17.77], [0.68, 1.18, 19.99], [2.04, 1.96, 22.21], [2.04, 0.39, 24.42], [4.76, 0.39, 2.23], [4.76, 1.96, 4.43], [3.41, 1.18, 6.65], [4.76, 0.39, 8.88], [4.77, 1.96, 11.09], [3.4, 1.18, 13.32], [4.75, 1.96, 15.56], [4.75, 0.39, 17.77], [3.4, 1.17, 19.99], [4.76, 1.96, 22.21], [4.76, 0.39, 24.42], [6.12, 2.75, 2.23], [6.12, 4.32, 4.43], [4.76, 3.53, 6.65], [6.12, 2.75, 8.88], [6.11, 4.32, 11.07], [4.77, 3.53, 13.32], [6.11, 4.32, 15.56], [6.1, 2.75, 17.79], [4.76, 3.53, 19.99], [6.12, 4.32, 22.21], [6.12, 2.75, 24.42], [6.12, -1.96, 2.23], [6.12, -0.39, 4.43], [4.77, -1.18, 6.65], [6.12, -1.96, 8.88], [6.12, -0.39, 11.09], [4.77, -1.18, 13.32], [6.12, -0.4, 15.56], [6.11, -1.97, 17.77], [4.76, -1.18, 19.99], [6.12, -0.4, 22.21], [6.12, -1.96, 24.42], [7.48, 0.39, 2.23], [7.48, 1.96, 4.43], [6.12, 1.18, 6.66], [7.48, 0.39, 8.88], [7.48, 1.96, 11.08], [6.1, 1.16, 13.32], [7.44, 1.94, 15.68], [7.48, 0.37, 17.79], [6.11, 1.17, 20.0], [7.48, 1.96, 22.21], [7.48, 0.39, 24.42], [8.84, 2.75, 2.23], [8.84, 4.32, 4.43], [7.48, 3.53, 6.66], [8.85, 2.75, 8.88], [8.85, 4.32, 11.07], [7.46, 3.64, 13.26], [8.84, 4.32, 15.56], [8.84, 2.75, 17.78], [7.48, 3.53, 19.99], [8.84, 4.32, 22.21], [8.84, 2.75, 24.42], [8.84, -1.96, 2.23], [8.84, -0.39, 4.43], [7.48, -1.18, 6.65], [8.84, -1.96, 8.87], [8.84, -0.4, 11.07], [7.48, -1.17, 13.32], [8.84, -0.4, 15.56], [8.84, -1.97, 17.77], [7.48, -1.18, 19.99], [8.84, -0.4, 22.21], [8.84, -1.96, 24.42], [10.2, 0.39, 2.23], [10.2, 1.96, 4.43], [8.84, 1.18, 6.66], [10.2, 0.39, 8.87], [10.21, 1.97, 11.07], [8.92, 1.1, 13.26], [10.2, 1.96, 15.56], [10.19, 0.39, 17.76], [8.84, 1.17, 19.99], [10.2, 1.96, 22.21], [10.19, 0.39, 24.42], [11.56, 2.75, 2.23], [11.56, 4.32, 4.43], [10.2, 3.53, 6.65], [11.56, 2.75, 8.87], [11.56, 4.32, 11.08], [10.2, 3.53, 13.32], [11.55, 4.31, 15.55], [11.55, 2.74, 17.77], [10.2, 3.53, 19.99], [11.56, 4.32, 22.22], [11.55, 2.75, 24.42], [11.56, -1.96, 2.23], [11.56, -0.39, 4.43], [10.2, -1.18, 6.65], [11.56, -1.96, 8.88], [11.56, -0.39, 11.08], [10.21, -1.19, 13.32], [11.55, -0.4, 15.55], [11.55, -1.97, 17.77], [10.2, -1.18, 19.99], [11.55, -0.39, 22.22], [11.55, -1.96, 24.42], [12.92, 0.39, 2.23], [12.92, 1.96, 4.43], [11.56, 1.18, 6.65], [12.92, 0.4, 8.87], [12.92, 1.97, 11.08], [11.58, 1.18, 13.32], [12.91, 1.96, 15.56], [12.91, 0.39, 17.77], [11.55, 1.17, 19.99], [12.91, 1.96, 22.21], [12.91, 0.39, 24.42], [15.64, 0.39, 2.23], [15.64, 1.96, 4.43], [14.28, 1.18, 6.65], [15.64, 0.4, 8.87], [15.64, 1.97, 11.08], [14.27, 1.19, 13.32], [15.63, 1.96, 15.55], [15.63, 0.39, 17.76], [14.27, 1.18, 19.99], [15.63, 1.96, 22.22], [15.63, 0.39, 24.42], [7.92, 2.22, 14.06]]}, "run_times": ["search for forms and paths on the learned potential PET-MAD, 11 runs (108 to 145 atoms): 2 to 276 s each on 8 vCPUs (AMD EPYC, Intel Xeon).", "search for forms and paths on the learned potential PET-MAD (145 atoms): 544 s on 16 vCPUs (Intel Xeon).", "r²SCAN relaxations of forms, paths and saddles in the DFT code, 6 runs (144 to 145 atoms): 323 to 963 s each on 16 vCPUs (AMD EPYC, Intel Xeon).", "r²SCAN single point, with a search for lower electronic states, in the DFT code, 10 runs (108 to 145 atoms): 322 to 3,987 s each on 16 vCPUs (AMD EPYC, Intel Xeon).", "PBEsol stresses of the perfect crystal, for its lattice, in the DFT code (1 atoms): 5 s on 16 vCPUs (AMD EPYC).", "PBEsol single point, with a search for lower electronic states, in the DFT code, 2 runs (109 to 144 atoms): 153 to 1,315 s each on 16 vCPUs (Intel Xeon, Intel Xeon 6975P-C).", "RPBE stresses of the perfect crystal, for its lattice, in the DFT code (1 atoms): 5 s on 16 vCPUs (AMD EPYC).", "RPBE single point, with a search for lower electronic states, in the DFT code, 3 runs (109 to 144 atoms): 150 to 635 s each on 16 vCPUs (AMD EPYC, Intel Xeon 6975P-C).", "PBEsol single point, with a search for lower electronic states, in the DFT code, 6 runs (108 to 145 atoms): 21 to 42 s each on one H100.", "RPBE single point, with a search for lower electronic states, in the DFT code, 5 runs (108 to 145 atoms): 25 to 41 s each on one H100.", "r²SCAN single point, with a search for lower electronic states, in the DFT code, 2 runs (108 to 144 atoms): 49 to 61 s each on one H200.", "r²SCAN relaxations of forms, paths and saddles in the DFT code, 4 runs (108 to 109 atoms): 270 to 556 s each on 8 vCPUs (AMD EPYC, Intel Xeon).", "PBEsol single point, with a search for lower electronic states, in the DFT code (108 atoms): 20 s on one H200.", "RPBE single point, with a search for lower electronic states, in the DFT code (108 atoms): 27 s on one H200."]}